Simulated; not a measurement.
{"formula": "Mo3RhB3", "space_group": "Cmcm", "property": "pair of antisites", "of": {"defect": "Mo and Rh on each other's sites", "charge": 0}, "method": {"name": "r²SCAN supercell, relaxed in a fixed cell", "program": "dft", "known_error": "It wasn't checked against measurement; in our tests larger cells changed it by up to 0.52 eV, and may change it by more where the two atoms aren't neighbours or leave their sites."}, "notes": ["Two nearby atoms of unlike elements, from among B, Mo and Rh, were exchanged in a supercell of 84 atoms that repeats every 9.2 Å, and all atoms were relaxed in the fixed cell.", "An element's sites are numbered in the order in which the structure lists them."], "values": {"energy_to_exchange_two_nearby_atoms_eV": 1.43}, "structure": {"cell": {"a": 3.185, "b": 8.633, "c": 11.091}, "sites": [["Mo", "4c", 0, 0.0009, 0.25], ["Mo", "8f", 0, 0.2857, 0.1141], ["Rh", "4a", 0, 0, 0], ["B", "4c", 0, 0.7085, 0.25], ["B", "8f", 0, 0.4066, 0.6112]], "relaxed_in": "r²SCAN", "starting_structure": "a guess, made by putting other elements into another crystal's structure, and relaxing or resizing it with learned potentials"}, "ground_state": {"method": "r²SCAN", "program": "dft", "energy_above_hull_meV_per_atom": 29, "magnetic_order": "none"}, "notes_on_the_results": {"notes": ["The cheapest pair that stays exchanged is Mo2–Rh (2.77 Å), whose exchange takes 1.43 eV.", "The mean distance to the atoms that were nearest to each site goes from 2.30 to 2.21 Å with Rh on Mo2's site (4 B) and from 2.17 to 2.23 Å with Mo on Rh's site (4 B).", "The final run's finer k-points raised the swap's energy by 0.08 eV, which is included. A learned potential (PET-OMat) gave DFT its first guesses, and found no other low minimum by pushing the atoms around this pair, leaving aside any in which it goes back. Also relaxed: Mo2–Rh (2.75 Å), 0.10 eV higher; Mo1–Rh (2.77 Å), 0.47 eV higher; B2–Mo1 (4.39 Å) from a pushed guess, 3.81 eV higher; B2–Mo1 (4.39 Å) from its first guess, 3.88 eV higher; B1–Mo1 (2.52 Å), 5.26 eV higher. Part of that comparison is only on the relaxation's coarser k-points. B2–Mo2 (2.30 Å), B2–Mo1 (2.35 Å), B1–Mo2 (2.29 Å), B1–Mo1 (2.40 Å) and B2–Mo2 (2.71 Å) don't count, since on relaxing one of the two atoms goes back to its own site. Further pairs were relaxed only with that potential, which puts B2–Rh (2.17 Å), B1–Rh (3.67 Å), B1–Rh (3.74 Å) and 5 more higher, though it can misrank them."]}, "run_times": {"this_property": ["The learned potential PET-OMat, relaxations of a supercell with an antisite pair, 2 runs (84 atoms): 68 s (7 defect positions) and 95 s (11 defect positions) on 16 vCPUs (Intel Xeon).", "r²SCAN relaxation in a fixed cell, 13 runs (84 atoms, 18 k-points): from 60 s (6 steps) to 5.2 min (19 steps) on 16 vCPUs, summing to 32 min.", "r²SCAN single point, 27 runs: from 35 s (14 atoms, 960 k-points) to 7.6 min (84 atoms, 160 k-points) on 16 vCPUs, summing to 60 min.", "r²SCAN single point (14 atoms, 108 k-points): 22 s on 4 vCPUs (Intel Xeon).", "Together these used 25 vCPU-hours.", "Its runs, timed or not, include those on the perfect crystal."]}}